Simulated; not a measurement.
{"formula": "Sc8RhIn3", "space_group": "P6_3mc", "property": "plasma frequency and Fermi velocity", "method": {"name": "r²SCAN", "program": "The DFT code and BoltzTraP2 26.3.1", "known_error": "In our tests on 28 metals, its plasma frequencies missed the measured ones by 13% in the median and were mostly too high, most of all in the magnets Fe and FeSn, at 1.7 and 2.6 times the measured."}, "notes": ["BoltzTraP2 interpolated the bands from 112 irreducible k-points. The sums over the Fermi surface are at 300 K, without spin–orbit coupling. The plasma frequency is Drude's, unscreened. All electrons are taken to have one mean free path λ, which isn't calculated. Correlations that make electrons heavier are left out."], "structure": {"cell": {"a": 9.783, "c": 6.487}, "sites": [["Sc", "2a", 0, 0, 0], ["Sc", "2b", "1/3", "2/3", 0.1139], ["Sc", "6c", 0.1773, 0.8227, 0.7744], ["Sc", "6c", 0.4722, 0.5278, 0.4912], ["Rh", "2b", "1/3", "2/3", 0.7132], ["In", "6c", 0.1634, 0.8366, 0.2458]], "relaxed_in": "r²SCAN", "starting_structure": "a guess, made by putting other elements into another crystal's structure, and relaxing or resizing it with learned potentials"}, "values": {"plasma_frequency_eV": 0.95, "rms_fermi_velocity_1e5_m_per_s": 1.98, "resistivity_times_mean_free_path_1e-16_ohm_m2": 118, "lowest_plasma_frequency_eV": 0.77, "highest_plasma_frequency_eV": 1.02, "resistivity_times_mean_free_path_along_best_axis_1e-16_ohm_m2": 104, "resistivity_times_mean_free_path_along_worst_axis_1e-16_ohm_m2": 162}, "ground_state": {"method": "r²SCAN", "program": "dft", "energy_above_hull_meV_per_atom": 0, "magnetic_order": "none"}, "notes_on_the_results": {"notes": ["The plasma frequency is 1.02 eV in the ab plane and 0.77 along c, with a root mean square of 0.95. On their own k-mesh, these sums have 0.20 states per eV and atom at the Fermi level.", "The resistivity times λ is 104 × 10⁻¹⁶ Ω m² in the ab plane and 162 along c, with a harmonic mean of 118."]}, "run_times": {"this_property": ["r²SCAN single point with band energies, 5 runs (24 atoms, 96 k-points): from 17 s (bands at 48 k-points) to 5.2 min (bands at 320 k-points) on 16 vCPUs, summing to 10 min.", "BoltzTraP2, band interpolation and Boltzmann transport, 3 runs (24 atoms, 11 bands): from 3 s (20 irreducible k-points) to 3 s (112 irreducible k-points) on 4 vCPUs, summing to 9 s.", "Together these used 2.7 vCPU-hours."]}}